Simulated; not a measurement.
{"formula": "LiAgS4O14", "space_group": "P-1", "property": "effective masses", "method": {"name": "r²SCAN without spin–orbit coupling or phonons, as the bare bands' conductivity masses, averaged over each edge's carriers at 300 K", "program": "The DFT code and BoltzTraP2 26.3.1"}, "notes": ["A carrier's mass is the harmonic mean over directions.", "The distance to the next band is the least at one k-point, among the states within 0.1 eV of the edge.", "Values are capped at 50 mₑ. A heavier mass is only rough, and the interpolation's noise can make it far too light.", "Coordinates of k are in the reciprocal axes of the conventional cell.", "The remaining notes are on the crystal's structure and ground state.", "In our tests on oxides and fluorides of Cu or Ag that is beyond divalent, the gap in r²SCAN was typically 45 to 65% narrower than HSE06's, which may itself be too wide."], "caution": "Some of these results are doubtful; see the notes after them.", "values": {"electron_mass_mₑ": 8.6, "electron_masses_by_direction_mₑ": {"at 4° from [101]": 3.1, "at 4° from the normal to the ac plane": 47, "at 25° from [10−1]": "over 50"}, "electron_density_of_states_mass_mₑ": 15, "effective_density_of_conduction_states_at_300_K_per_cm3": 1.5e+21, "conduction_bottom_at": "zone-boundary point k = (0, 0, 0.5)", "distance_to_the_next_conduction_band_eV": 4.89, "hole_mass_mₑ": 19, "hole_masses_by_direction_mₑ": {"at 14° from [111]": 13, "at 18° from [11−1]": 21, "at 11° from [1−10]": 31}, "hole_density_of_states_mass_mₑ": 18, "effective_density_of_valence_states_at_300_K_per_cm3": 2e+21, "valence_top_at": "near k = (−0.37, 0.39, 0.34)", "distance_to_the_next_valence_band_eV": 0.0}, "structure": {"cell": {"a": 5.386, "b": 6.636, "c": 8.478, "alpha": 107.56, "beta": 90.28, "gamma": 103.1}, "sites": [["Li", "1a", 0, 0, 0], ["Ag", "1g", 0, 0.5, 0.5], ["S", "2i", 0.1478, 0.3247, 0.7668], ["S", "2i", 0.4377, 0.7481, 0.773], ["O", "2i", 0.0568, 0.5829, 0.29], ["O", "2i", 0.0702, 0.2672, 0.9113], ["O", "2i", 0.2385, 0.1783, 0.6336], ["O", "2i", 0.2793, 0.8847, 0.8581], ["O", "2i", 0.2908, 0.1706, 0.2052], ["O", "2i", 0.364, 0.6539, 0.589], ["O", "2i", 0.3884, 0.54, 0.8414]], "relaxed_in": "r²SCAN", "starting_structure": "a guess, made by putting other elements into another crystal's structure, and relaxing or resizing it with learned potentials"}, "ground_state": {"method": "r²SCAN", "program": "dft", "energy_above_hull_meV_per_atom": 10, "magnetic_order": "none"}, "notes_on_the_results": {"notes": ["Electrons, whose edge lies at the zone-boundary point k = (0, 0, 0.5): 3.06 mₑ at 4° from [101], 47.2 at 4° from the normal to the ac plane and 1200 at 25° from [10−1], with a harmonic mean of 8.61. Their density-of-states mass, with all bands and valleys, is 15.1 mₑ. At the edge's own wavevector, the next band lies 5.36 eV higher. Among the states within 0.1 eV of the edge, that vertical distance falls to about 4.89 eV.", "HSE06 puts the conduction bottom at zone-boundary point k = (0.5, 0, 0), so the electrons' masses may differ from these.", "The gap of these bands, 1.40 eV, is well under HSE06's with spin–orbit coupling, 2.33, so their edges may be other states than the real ones, or have other shapes."], "on_the_method": {"known_error": "We have no test on bands as narrow as its electrons' and holes', whose masses depend strongly on the functional, and whose real carriers often hop as small polarons."}}, "run_times": {"this_property": ["r²SCAN single point with band energies, 5 runs (20 atoms, 40 k-points): from 7 s (bands at 33 k-points) to 16 s (bands at 306 k-points) on 16 vCPUs, summing to 65 s.", "r²SCAN single point with band energies (20 atoms, 40 k-points, bands at 1 k-point): 27 s on 4 vCPUs (Intel Xeon).", "BoltzTraP2, band interpolation and Boltzmann transport (20 atoms, 7 bands, 399 irreducible k-points): 9 s on 4 vCPUs (Intel Xeon).", "Together these used 20 vCPU-minutes."]}}